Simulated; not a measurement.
{"formula": "Zr3Ir4Ge2Si2", "space_group": "Immm", "property": "orbital make-up of the electronic states", "method": {"name": "r²SCAN, with Löwdin's projections of the states", "program": "our DFT code", "known_error": "In our tests on 61 crystals, our DFT code and VASP agreed within 0.05 eV on a centre and 1 point on a share nine times in ten, but another choice of orbitals often changes a share by 10 to 60% of itself, and typically moves a centre by 0.1 eV, or by 0.3 for an early metal's d and 0.7 for a metal's p."}, "notes": ["Our DFT code projects the states on free atoms' orbitals, made orthogonal by Löwdin's method, and our own script averages over energy, so counts and shares are approximate.", "A shell's centre is the mean energy of the middle 80% of its filled states, over all its element's atoms, and its marks are the means around their 10% and 90% points. Its count includes its share of the bonds, so a formally empty shell has one too.", "Energies are from the Fermi level, and states are counted down to −12 eV, or −17 for Zr 4d, Ge 4s, Ge 4p and Si 3p. A shell may have gaps between its marks, so its centre is a mean and needn't be a level. Weight in a distant band can pull a mark far out, and the centre too.", "Densities of states are of both spins, and are converged to about 5%, except beside narrow peaks and in dips. Those at the Fermi level are averaged over about 0.1 eV, so beside a steep edge they take in its tail.", "The rest of the states lies in shells that aren't named, such as most elements' outer s, or in no orbital, as between the atoms. Most metals' empty p shells aren't projected on, so their neighbours' counts and shares take in part of that weight.", "These states are calculated without spin–orbit coupling, which would split Ir 5d."], "values": {"filled_shells": {"Zr 4d": {"electrons_per_atom": 3.1, "centre_eV": -2.79, "lower_mark_eV": -7.3, "upper_mark_eV": -0.5}, "Ir 5d": {"electrons_per_atom": 8.1, "centre_eV": -3.48, "lower_mark_eV": -6.1, "upper_mark_eV": -1.1}, "Ge 4s": {"electrons_per_atom": 1.3, "centre_eV": -9.7, "lower_mark_eV": -11.2, "upper_mark_eV": -5.5}, "Ge 4p": {"electrons_per_atom": 3.0, "centre_eV": -3.8, "lower_mark_eV": -6.5, "upper_mark_eV": -1.3}, "Si 3p": {"electrons_per_atom": 2.9, "centre_eV": -4.74, "lower_mark_eV": -7.0, "upper_mark_eV": -1.3}}, "states_at_the_fermi_level_per_eV_per_atom": 0.54, "mean_states_per_eV_per_atom_in_ranges_from_the_fermi_level": {"−1.5 to 0 eV": 0.6, "−0.3 to 0 eV": 0.48, "0 to 0.3 eV": 0.41, "0 to 1.5 eV": 0.38}, "shares_at_the_fermi_level_percent": {"Ir 5d": 41, "Zr 4d": 36, "Ge 4p": 8, "Si 3p": 8, "the rest": 7}, "states_at_the_fermi_level_per_eV_per_atom_of_its_element": {"Zr 4d": 0.7, "Ir 5d": 0.61, "Ge 4s": 0.015, "Ge 4p": 0.25, "Si 3p": 0.24}}, "structure": {"cell": {"a": 3.901, "b": 6.902, "c": 13.217}, "sites": [["Zr", "2a", 0, 0, 0], ["Zr", "4j", 0.5, 0, 0.3757], ["Ir", "8l", 0, 0.2972, 0.3236], ["Ge", "4h", 0, 0.1963, 0.5], ["Si", "4i", 0, 0, 0.2176]], "relaxed_in": "r²SCAN", "starting_structure": "a guess, made by putting other elements into another crystal's structure, and relaxing or resizing it with learned potentials"}, "ground_state": {"method": "r²SCAN", "program": "our DFT code", "energy_above_hull_meV_per_atom": 20, "magnetic_order": "none"}, "notes_on_the_results": {"notes": ["Within 1.5 eV of the Fermi level the density of states, per eV and atom and averaged over about 0.1 eV, is highest (0.95) at −1.25 eV. Within 1.5 eV of the Fermi level it is lowest (0.29) at +0.75 eV."]}, "run_times": {"this_property": ["Our DFT code, r²SCAN single point with density of states (11 atoms, 10×10×10 k-mesh, 18×18×18 k-mesh for the density of states): 74 s on 16 vCPUs (AMD EPYC)."]}}